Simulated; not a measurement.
{"material": "perovskite BaTiO₃ with 1 La for Ba and 1 Ga for Ti in 8 formula units, with its cations in a quasi-random order, stress-free", "wanted": "its energy against competing phases", "series": ["perovskite ATiO₃ with 1 La for A and 1 Ga for Ti in 8 formula units, with its cations in a quasi-random order, stress-free: A changes", "perovskite BaTiO₃ with 1 La for Ba and 1 M for Ti in 8 formula units, with its cations in a quasi-random order, stress-free: M changes", "perovskite BaTiO₃ with 1 La for Ba in 8 formula units, made neutral, with its cations in a quasi-random order, stress-free: what makes it neutral changes", "perovskite BaTiO₃ with n times 1 La for Ba and 1 Ga for Ti, with its cations in a quasi-random order, stress-free: the share changes"], "method": "Plane-wave PAW DFT in VASP 6.6.1 (a patched build, r10), at 0 K and without spin, in a neutral periodic cell, Ba₇LaTi₇GaO₂₄. It has a cutoff of 600 eV, mostly the GW potentials, a correction for Pulay stress, and 8 k-points, moved a quarter of a step off Γ. Its cations' order is the one in that cell whose pair correlations are nearest to a random alloy's. The learned potential PET-MAD searched for distortions from 34 shaken starts, and PBEsol relaxed its lowest 3 minima and went on from the lowest. Each functional relaxed the atoms and the lattice itself, and went on downhill wherever a vibration at Γ was unstable, alone or with a strain, whose stiffness was taken from the learned potential. So only distortions with this cell's period were tried. Each other phase has its own search and relaxations, in a cell and on a k-mesh of its own. HSE06's energies are for the r²SCAN+rVV10 structures, as PBEsol's on a fine k-mesh plus the hybrid's change from it on a coarse one.", "definitions": "A formula unit is that of the undoped host, BaTiO₃, with its share of any added or missing atoms. Energies have no zero-point or thermal part, and no surfaces. A cell's framework is the bonds of the cations on Ti's sites, up to 1.3 times each one's mean length. The cell counts as its phase while it keeps most of the ideal framework's bonds, gains few others, and keeps roughly its shape, so it may be tilted, distorted, or rebuilt around a dopant. Coordinations are Hoppe's effective ones. Other compounds of these elements, which weren't tried, may lie lower.", "known_errors": ["These energies have no check against measurements for such oxides.", "In four cases, finer k-meshes moved these energies by up to 1.5 meV per formula unit (6% of that difference), and HSE06's by up to 4 meV (1% of that one).", "A doped cell is one arrangement, and not an average over them. So the arrangement, and the cell's shape, can decide the sign of a change, and of a trend with the share.", "The learned potential slightly favours polar forms. Of the first 135 cells that were searched again from another seed, two ended lower, by 1 and 4 meV per formula unit. "], "a_formula_unit_could_split_into": {"perovskite BaTiO₃": 0.875, "perovskite LaGaO₃": 0.125}, "its energy over the compounds into which it could split, in meV per formula unit": {"r²SCAN+rVV10": 21.8, "PBEsol": 20.6, "LDA": 12.5, "HSE06": 27.4, "methods_agree_on_the_sign": "yes"}, "each_phase_in_r²SCAN+rVV10": {"perovskite": {"space_group": "R3m", "a_b_c_A": [3.983, 3.983, 3.983], "volume_per_formula_unit_A3": 63.17, "mean_bond_A_and_coordination": {"Ba": [2.824, 11.9], "La": [2.708, 11.1], "Ti": [1.961, 5.5], "Ga": [2.03, 6.0]}, "framework's_bonds": {"ideal": 48, "lost": 0, "new": 0}, "largest_shift_from_an_ideal_site_A": 0.2, "HSE06_gap_eV": 3.76}, "perovskite BaTiO₃": {"space_group": "R3m", "a_b_c_A": [4.005, 4.005, 4.007], "volume_per_formula_unit_A3": 64.27, "mean_bond_A_and_coordination": {"Ba": [2.829, 11.9], "Ti": [1.952, 5.1]}, "framework's_bonds": {"ideal": 24, "lost": 0, "new": 0}, "largest_shift_from_an_ideal_site_A": 0.19, "HSE06_gap_eV": 3.87}, "perovskite LaGaO₃": {"space_group": "Pnma", "a_b_c_A": [3.891, 3.891, 3.883], "volume_per_formula_unit_A3": 58.8, "mean_bond_A_and_coordination": {"La": [2.592, 8.6], "Ga": [1.977, 6.0]}, "framework's_bonds": {"ideal": 24, "lost": 0, "new": 0}, "largest_shift_from_an_ideal_site_A": 0.39, "HSE06_gap_eV": 5.5}}, "run_times": ["a search with the learned potential PET-MAD, 3 runs (20 to 40 atoms): 81 to 235 s each on 16 vCPUs (AMD EPYC, Intel Xeon).", "PBEsol permittivity and Born charges by perturbation theory in Quantum ESPRESSO (40 atoms): 3,620 s on 32 vCPUs (Intel Xeon).", "PBEsol forces on displaced atoms in Quantum ESPRESSO, 3 runs (40 atoms): 544 to 651 s each on 32 vCPUs (AMD EPYC)."]}